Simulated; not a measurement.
{"reaction": "Pt(CH2CHCH2)2 + AlCl3 → Pt(CH2CHCH2)Cl + Al(CH2CHCH2)Cl2", "what": "Exchange of ligands in the gas: CH2CHCH2 on Pt changes places with Cl on the Al of AlCl3.", "abbreviations": {"CH2CHCH2": "allyl"}, "about": "One reaction of two uncharged molecules in the gas. The first is a precursor for atomic layer or chemical vapour deposition, a fragment of one or the product of its earlier exchanges, and the other a co-reactant, etchant, by-product or radical that it may meet. Such reactions run where doses overlap, and are only analogues of those on a surface. The reaction was listed by rule, so the same pair may react faster in another way, and its molecules may never have been made. Each is taken as a monomer, though some, such as BH3 and many of Al's, dimerise. Formulas show which atoms are joined, and no multiple bonds.", "method": {"program": "PySCF 2.15.1, in Gaussian basis sets with density fitting. Elements beyond Kr have scalar-relativistic core potentials, and lighter ones no relativity.", "search": "The learned potential OrbMol-v2 searched each molecule's shapes, conformers and spins. It sought the path from random guesses with the bonds half made, and by drawing the free molecules together, and followed each saddle down on both sides. Isomers of one complex are taken to interconvert freely.", "structures": "The lowest few forms of each molecule and the lowest path's saddles were relaxed in ωB97X-D3(BJ), in def2-TZVP with def2-SVP on C and H. So were that path's intermediates, and the reactants' complex and the deepest one where the potential binds them by over 34 kJ/mol, in one whole spin. That functional also gave the harmonic vibrations (by finite differences), the dipoles, the Mayer bond orders and the Hirshfeld charges, whose free atoms are spherical, spin-restricted Hartree–Fock ones.", "energies": "Single points on those structures in def2-TZVPD, with no counterpoise correction. ωB97M-V is the main method, and each molecule has the spin that is lowest in it. Open shells are unrestricted, and so is a singlet saddle, pair's complex or molecule with a partly filled d shell, where ωB97X-D3(BJ) finds that lower. Those states were tested for stability only in that functional, from which the others start. The d⁰ molecules of Cr, Ru and Os were tested too, unless a doubt says otherwise, but are taken as open shells only where all four functionals prefer that by 8 kJ/mol or more, since exact exchange favours it. Other singlet molecules are restricted and untested. r²SCAN has no exact exchange, and usually puts barriers too low. Spin–orbit coupling is left out, but for the levels of free O, OH and halogen atoms, which are from separate first-order PBE0 runs in our DFT code.", "CCSD(T)": "On restricted Hartree–Fock orbitals with a frozen core, in def2-TZVPP, plus MP2's change on going to def2-QZVPP. It isn't extrapolated to a complete basis. Transition metals' outer s and p shells, and the d shells of Ga to Br and In to I, are correlated in these valence bases with no counterpoise correction, which overbinds their saddles and complexes (by up to 26 kJ/mol, or 39%, in a few tests in MP2).", "thermal_terms": "Ideal gases at 1 bar, of rigid rotors with unscaled harmonic vibrations, each in one conformer. The entropy of modes under about 100 cm⁻¹ is damped by Grimme's formula. All the methods share these terms.", "rates": "Transition-state theory from the free reactants over each saddle, with Eckart's tunnelling. That is in series with their meeting, as hard spheres 5 Å across, and with the products' parting, by detailed balance with such a meeting (or for a single product, with its falling apart at kT/h). They're forward rates, in the limit of high pressure, with any complex in a steady state. An error of 10 kJ/mol changes one eightfold at 300 °C. The shared entropies' error can be tenfold too, and isn't in the spread."}, "known_errors": ["Against measurements on small molecules, ωB97M-V missed three of our five marks. Its reaction enthalpies are off by 7 kJ/mol on average (8%) in 27 cases with no transition metal, which passed, and by 20 (24%) in 14 with one, which missed. Its 16 rates of abstraction are off threefold on average, which passed. Its 12 other rates are off twentyfold, and their changes between like cases by 106%, which missed. The worst are its only two of transition metals: Ti(NMe2)4 with NH3 is ten million times too slow, for no known reason, and Fe(CO)4 with H2, which changes spin, 20,000 times too fast. Its 20 activation energies are off by 7 kJ/mol (42%), which missed. In that order CCSD(T), which lacks that Ti case, is off by 6%, 16%, elevenfold, eightfold and 21%. Four more cases have no calculated rate. Nearly all the rates are of silanes and germanes, and none is of Mo, W, Ru, Rh or Ir, nor of an exchange between centres, a silylation, an addition to an oxo or a transfer of O.", "In 47 random cases with a rate, most of them small, a separate search from other random starts gave one over ten times higher in 1 (2%), by 300,000 times, and over ten times lower in 2.", "DFT refines only the potential's lowest saddle for a stage, unless that fails. "], "molecules": {"Pt(CH2CHCH2)2": {"spin": "singlet", "reacting_bonds": ["Pt–C 2.11 Å, order 0.43; summed over that group's 3 donor atoms, 1.77"], "charges_e": ["Pt +0.27"], "dipole_D": 0.32, "symmetry_number": 2}, "AlCl3": {"spin": "singlet", "reacting_bonds": ["Al–Cl 2.07 Å, order 1.27"], "charges_e": ["Al +0.54"], "dipole_D": 0.0, "symmetry_number": 6}, "Pt(CH2CHCH2)Cl": {"spin": "singlet", "reacting_bonds": ["Pt–Cl 2.24 Å, order 0.94"], "charges_e": ["Pt +0.25"], "dipole_D": 5.45, "symmetry_number": 1}, "Al(CH2CHCH2)Cl2": {"spin": "singlet", "reacting_bonds": ["Al–C 1.94 Å, order 1.01; summed over that group's 3 donor atoms, 1.52"], "charges_e": ["Al +0.48"], "dipole_D": 2.8, "symmetry_number": 1}}, "reaction_enthalpy_at_298_K_kJ_mol": {"ωB97M-V": 116.5, "PW6B95-D3(BJ)": 109.1, "PBE0-D3(BJ)": 112.1, "r²SCAN-D4": 111.2, "CCSD(T)": 123.5, "range": "14.4 kJ/mol, 13% of their mean size", "signs": "agree"}, "of_which_zero_point_kJ_mol": -2.5, "reaction_entropy_at_298_K_J_mol_K": 44.5, "ωB97M-V_reaction_free_energy_at_1_bar_kJ_mol": {"100 °C": 100.4, "200 °C": 96.9, "300 °C": 93.5, "400 °C": 90.2}, "paths": [{"whole_spin": "singlet", "tries": 96, "path": "The lowest found. A lower one may exist.", "stages": [{"saddle_between": "the reactants' complex and an intermediate with both the old and the new bonds, by descents on the potential, whose saddle is like this one", "imaginary_mode_cm-1": "156i", "enthalpy_over_the_free_reactants_at_298_K_kJ_mol": {"ωB97M-V": -38.7, "PW6B95-D3(BJ)": -43.2, "PBE0-D3(BJ)": -41.8, "r²SCAN-D4": -39.4, "range": "4.5 kJ/mol, 11% of their mean size", "signs": "agree"}, "of_which_zero_point_kJ_mol": 4.1, "entropy_at_298_K_J_mol_K": -173.6, "parting": ["Pt–C 2.15 Å, order 0.43; summed over that group's 3 donor atoms, 1.17", "Al–Cl 2.18 Å, order 0.92"], "forming": ["Pt–Cl 2.83 Å, order 0.20", "Al–C 2.07 Å, order 0.74"], "charge_on_the_first_reactants_atoms_e": 0.42, "structure_Å": "Pt 0.00 0.00 0.00; C -1.05 1.80 -0.64; H -1.30 1.55 -1.67; H -0.55 2.75 -0.47; C -1.71 1.17 0.43; H -1.70 1.61 1.44; C -2.06 -0.21 0.25; H -2.47 -0.54 -0.71; H -2.39 -0.79 1.11; C 2.21 -0.84 -1.00; H 3.30 -0.97 -0.92; H 1.87 -1.19 -1.98; C 1.54 -1.49 0.14; H 2.04 -1.42 1.12; C 0.34 -2.18 0.06; H -0.07 -2.67 0.95; H -0.04 -2.52 -0.91; Al 2.55 1.20 -0.98; Cl 1.92 1.82 1.01; Cl 1.57 2.22 -2.57; Cl 4.66 1.43 -1.14"}, {"no_barrier": "On the potential the free products can fall together into an intermediate with both the old and the new bonds with no barrier. ωB97X-D3(BJ) single points at 17 places on that approach, from +3 to -255 kJ/mol over those molecules in their lowest spins, show none over 4 kJ/mol, though one between two of them wouldn't show, and that functional and basis tend to bind more than ωB97M-V does."}], "lowest_complexes_found": [{"what": "an intermediate with both the old and the new bonds", "enthalpy_over_the_free_reactants_at_298_K_kJ_mol": {"ωB97M-V": -103.7, "PW6B95-D3(BJ)": -102.3, "PBE0-D3(BJ)": -105.3, "r²SCAN-D4": -100.8, "range": "4.5 kJ/mol, 4% of their mean size", "signs": "agree"}, "entropy_at_298_K_J_mol_K": -165.6, "parting": ["Pt–C 2.20 Å, order 0.53; summed over that group's 3 donor atoms, 0.95", "Al–Cl 2.25 Å, order 0.76"], "forming": ["Pt–Cl 2.41 Å, order 0.41", "Al–C 1.98 Å, order 0.91; summed over that group's 3 donor atoms, 0.96"], "charge_on_the_first_reactants_atoms_e": 0.31}, {"what": "the reactants' complex", "enthalpy_over_the_free_reactants_at_298_K_kJ_mol": {"ωB97M-V": -95.6, "PW6B95-D3(BJ)": -101.3, "PBE0-D3(BJ)": -99.8, "r²SCAN-D4": -98.6, "range": "5.7 kJ/mol, 6% of their mean size", "signs": "agree"}, "entropy_at_298_K_J_mol_K": -171.7, "parting": ["Pt–C 2.14 Å, order 0.74; summed over that group's 3 donor atoms, 1.77", "Al–Cl 2.13 Å, order 1.09"], "forming": ["Pt–Cl 3.27 Å, order 0.07", "Al–C 3.21 Å, order 0.00; summed over that group's 3 donor atoms, 0.04"], "other_bonds_between_the_two": ["Pt–Al 2.51 Å, order 0.57"], "charge_on_the_first_reactants_atoms_e": 0.39}]}], "rates": {"°C": [100, 200, 300, 400], "log10_rate_constant_cm3_per_molecule_and_s": {"ωB97M-V": [-23.7, -20.3, -18.1, -16.5], "PW6B95-D3(BJ)": [-22.7, -19.5, -17.4, -15.9], "PBE0-D3(BJ)": [-23.1, -19.8, -17.7, -16.2], "r²SCAN-D4": [-23.0, -19.7, -17.6, -16.1], "range": [1.0, 0.8, 0.7, 0.6]}, "ωB97M-V_log10_chance_per_collision": [-14.1, -10.7, -8.5, -7.0], "ωB97M-V_limited_at_300_°C_by": "the products' parting, so this is only a ceiling, and the need to line up can make the real rate far lower", "ωB97M-V_tunnelling_factor_at_the_highest_saddle": [1.0, 1.0, 1.0, 1.0]}, "doubts": ["Some of these results are doubtful; see the notes after them."], "notes_on_the_results": {"doubts": ["Its highest saddle lies below the free reactants in electronic energy, where transition-state theory overstates the rate. No barrier was sought on the way into the complex before it."]}, "run_times": ["search over shapes, conformers and spins, with the learned potential OrbMol-v2, 4 runs (4 to 17 atoms): 13 to 99 s each on 4 vCPUs (AMD EPYC, Intel Xeon).", "ωB97X-D3(BJ) relaxations and vibrations, and single points in four functionals, in PySCF, 3 runs (10 to 17 atoms): 272 to 759 s each on 8 vCPUs (AMD EPYC).", "ωB97X-D3(BJ) relaxations and vibrations, and single points in four functionals, in PySCF (4 atoms): 68 s on 4 vCPUs (AMD EPYC).", "search for a reaction's path, with the learned potential OrbMol-v2 (21 atoms): 726 s on 16 vCPUs (AMD EPYC).", "ωB97X-D3(BJ) saddle search and vibrations, and single points in four functionals, in PySCF (21 atoms): 3,707 s on 16 vCPUs (Intel Xeon).", "ωB97X-D3(BJ) single points along a path, in PySCF (21 atoms): 855 s on 16 vCPUs (AMD EPYC).", "ωB97X-D3(BJ) relaxation of a complex, its vibrations, and single points in four functionals, in PySCF, 2 runs (21 atoms): 1,697 to 1,736 s each on 16 vCPUs (AMD EPYC).", "CCSD(T) in a triple-zeta basis, and MP2 in that and a quadruple-zeta one, in PySCF (17 atoms): 2,247 s on 32 vCPUs (Intel Xeon).", "CCSD(T) in a triple-zeta basis, and MP2 in that and a quadruple-zeta one, in PySCF (4 atoms): 81 s on 4 vCPUs (AMD EPYC).", "CCSD(T) in a triple-zeta basis, and MP2 in that and a quadruple-zeta one, in PySCF (10 atoms): 471 s on 16 vCPUs (AMD EPYC).", "CCSD(T) in a triple-zeta basis, and MP2 in that and a quadruple-zeta one, in PySCF (11 atoms): 410 s on 8 vCPUs (AMD EPYC)."]}